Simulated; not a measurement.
{"material": "amorphous Si₇₃Ta₂₇ oxide", "family": "silicate, aluminate and oxynitride glasses", "design": {"Al": 0, "Mg": 0, "Sr": 0, "La": 0, "Y": 0, "Sc": 0, "Ta": 27, "Ti": 0, "nitrogen": 0}, "nominal_atomic_percent": {"Si": 23.29, "Ta": 8.61, "O": 68.1}, "method": "One small cell of this glass, which a learned potential quenched from the melt. r²SCAN in the DFT code relaxed the atoms without spin, in a cell whose volume the potential had set, and HSE06 was run on the result. A gap lies between a cell's highest filled and lowest empty levels at Γ, so tail and defect states count. The formation energy is from the elements' crystals and O₂ and N₂ molecules, with no correction. The quench is many orders of magnitude faster than any real melt's, and the glass has no hydrogen or pores, so a deposited film may be denser or lighter. This composition may crystallise or unmix when it is really melted.", "check_against_measurements": "None of these values has been checked against measurements.", "atoms_in_the_cell": {"O": 53, "Si": 19, "Ta": 6}, "shows_crystalline_order": false, "formation_energy_ev_per_atom": -2.923, "r2scan_gap_ev": 3.871, "hse06_gap_ev": 5.035, "relaxation": {"converged": true, "steps": 7, "energy_change_ev": -0.155, "largest_force_left_ev_per_angstrom": 0.025}, "structure_from_the_learned_potential": {"cubic_cell_side_angstrom": 10.688, "positions_angstrom": {"O": [[10.343, 5.983, 9.548], [4.51, 9.801, 2.632], [9.217, 3.566, 10.003], [10.663, 0.046, 3.359], [0.138, 10.402, 7.562], [9.988, 8.726, 4.834], [1.829, 5.565, 0.946], [7.199, 9.31, 8.829], [8.172, 4.225, 3.451], [6.738, 5.265, 1.528], [1.344, 4.669, 8.035], [7.516, 1.637, 3.0], [5.945, 7.435, 4.584], [4.966, 7.261, 9.435], [10.017, 2.47, 3.611], [1.951, 1.834, 3.427], [3.488, 8.459, 0.482], [8.18, 2.464, 5.465], [3.615, 3.51, 4.591], [1.931, 9.181, 6.176], [2.812, 3.652, 9.924], [0.012, 7.956, 2.257], [9.335, 5.365, 1.224], [0.641, 7.117, 7.352], [9.115, 9.854, 1.134], [4.257, 10.473, 6.688], [0.913, 5.627, 3.853], [4.463, 5.422, 0.39], [3.104, 3.675, 1.916], [2.262, 6.793, 9.371], [4.684, 5.562, 5.894], [7.464, 9.272, 3.2], [5.851, 3.361, 5.958], [2.912, 7.626, 2.857], [6.787, 9.429, 6.283], [6.363, 0.105, 0.938], [3.164, 9.077, 8.602], [1.706, 1.995, 8.048], [8.044, 6.852, 3.037], [5.502, 7.536, 2.08], [0.601, 1.421, 5.665], [7.584, 3.136, 8.043], [5.775, 0.379, 4.662], [6.612, 7.085, 7.134], [6.469, 1.128, 7.093], [9.0, 8.304, 7.305], [8.269, 1.038, 9.772], [4.167, 7.911, 6.475], [7.161, 8.119, 0.355], [7.667, 5.746, 9.827], [3.618, 3.595, 7.306], [4.577, 1.853, 2.74], [9.858, 2.067, 7.891]], "Si": [[5.786, 10.677, 6.208], [3.33, 9.175, 6.977], [3.112, 4.574, 0.572], [8.713, 2.401, 8.981], [7.052, 2.558, 6.629], [6.719, 7.798, 3.236], [8.118, 5.357, 2.328], [0.433, 1.299, 7.281], [9.14, 5.167, 10.279], [8.431, 2.68, 3.868], [7.418, 8.491, 7.445], [0.503, 1.457, 4.042], [4.061, 8.402, 2.009], [3.282, 2.74, 3.199], [0.974, 6.138, 8.601], [2.381, 3.458, 8.353], [4.385, 3.994, 5.936], [5.391, 6.983, 6.043], [3.467, 7.859, 9.637]], "Ta": [[9.549, 9.273, 2.963], [5.876, 0.544, 2.8], [1.346, 6.593, 2.473], [7.672, 10.01, 10.567], [0.048, 8.744, 6.576], [6.171, 6.491, 0.093]]}}, "structure_relaxed_by_dft": {"cubic_cell_side_angstrom": 10.688, "positions_angstrom": {"O": [[10.362, 5.988, 9.603], [4.519, 9.807, 2.614], [9.242, 3.552, 9.982], [10.66, 0.065, 3.317], [0.118, 10.409, 7.578], [9.989, 8.766, 4.847], [1.906, 5.577, 0.936], [7.125, 9.335, 8.845], [8.15, 4.217, 3.455], [6.717, 5.272, 1.526], [1.308, 4.669, 8.044], [7.501, 1.637, 3.022], [5.973, 7.421, 4.594], [4.987, 7.323, 9.485], [10.01, 2.49, 3.615], [1.939, 1.865, 3.424], [3.431, 8.407, 0.518], [8.161, 2.457, 5.47], [3.623, 3.531, 4.572], [1.912, 9.168, 6.212], [2.804, 3.63, 9.898], [10.685, 7.96, 2.292], [9.311, 5.33, 1.231], [0.593, 7.131, 7.393], [9.099, 9.836, 1.146], [4.217, 10.501, 6.689], [1.062, 5.604, 3.753], [4.506, 5.365, 0.305], [3.14, 3.654, 1.881], [2.285, 6.775, 9.351], [4.684, 5.58, 5.896], [7.474, 9.263, 3.218], [5.841, 3.363, 5.959], [2.984, 7.604, 2.926], [6.723, 9.407, 6.297], [6.367, 0.081, 0.929], [3.158, 9.078, 8.614], [1.699, 2.001, 8.008], [8.049, 6.841, 3.037], [5.525, 7.548, 2.073], [0.575, 1.376, 5.645], [7.571, 3.128, 8.053], [5.753, 0.386, 4.668], [6.62, 7.078, 7.158], [6.456, 1.124, 7.092], [8.969, 8.376, 7.327], [8.292, 1.031, 9.765], [4.19, 7.937, 6.487], [7.212, 8.081, 0.332], [7.681, 5.71, 9.807], [3.584, 3.622, 7.281], [4.575, 1.84, 2.753], [9.843, 2.075, 7.858]], "Si": [[5.75, 10.676, 6.221], [3.322, 9.182, 6.992], [3.147, 4.554, 0.53], [8.715, 2.393, 8.966], [7.035, 2.556, 6.639], [6.73, 7.788, 3.245], [8.095, 5.351, 2.328], [0.423, 1.297, 7.269], [9.156, 5.142, 10.284], [8.424, 2.68, 3.881], [7.379, 8.507, 7.474], [0.493, 1.468, 4.029], [4.077, 8.393, 2.016], [3.281, 2.756, 3.19], [0.969, 6.143, 8.618], [2.36, 3.464, 8.333], [4.378, 4.013, 5.929], [5.406, 6.997, 6.057], [3.468, 7.865, 9.647]], "Ta": [[9.559, 9.275, 2.963], [5.878, 0.542, 2.818], [1.416, 6.637, 2.423], [7.679, 10.017, 10.571], [0.026, 8.759, 6.595], [6.214, 6.478, 0.074]]}}, "run_times": ["a learned potential's quench at 7 K/ps in LAMMPS, 4 melts to a run, 4 runs (398 atoms): 2,898 to 3,028 s each on 4 vCPUs (Intel Xeon).", "a learned potential's quench of 6 small cells in LAMMPS (78 atoms): 227 s on 4 vCPUs (AMD EPYC).", "r²SCAN relaxation, 6 runs (78 to 82 atoms): 28 to 117 s each on 16 vCPUs (AMD EPYC, Intel Xeon).", "r²SCAN single point, 6 runs (78 to 82 atoms): 6 to 15 s each on 16 vCPUs (AMD EPYC, Intel Xeon).", "HSE06 single point, 6 runs (78 to 82 atoms): 13 to 42 s each on 16 vCPUs (AMD EPYC, Intel Xeon)."]}